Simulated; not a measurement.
{"property": "energy of slip along a plane", "host": "C", "host_structure": "diamond-cubic", "slip": "slip by 1/6[1 1 -2] on (1 1 1), in the glide set", "condition": "2×10²⁰ free electrons per cm³", "series": ["The slip by 1/6[1 1 -2] on (1 1 1), in the glide set in diamond-cubic C, by free carriers"], "definition": "It's the generalised stacking-fault energy: the excess over the perfect crystal, for each unit of area, as the crystal above a plane slips on that below. Its highest value is the unstable fault energy, and isn't a dislocation's Peierls barrier. On the straight path the atoms and the cell relax only along the normal. No atom relaxes along the vector, and the plane keeps its smallest cell, so a lower route may exist. The carriers have a uniform background of opposite charge in place of dopants, in the neutral crystal's lattice. The smearing weakens their binding, and a deep level can draw only on the carriers of this short cell.", "method": "r²SCAN, with plane waves and PAW, in a leaning periodic cell of 22 atoms with no vacuum, and one slip plane in its 23 Å. The learned potential PET-MAD mapped 77 shifts, up to 0.5 Å to either side of the straight path, in the unstrained neutral crystal. It found no route over 4% lower, and r²SCAN's top fell by under 2% when it was shaken and freed sideways. The plane waves faded out smoothly about a cutoff of 390 eV, with Gaussian smearing of 0.1 eV, and energies are taken to zero width. It was relaxed on 15×15×1 k-points, and its energy is on 32×32×2. The DFT code's search for lower electronic states ran on each final structure, and included magnetic ones. HSE06, PBEsol and LDA repeated the highest points and the end as single points on r²SCAN's structures, at 390, 390 and 390 eV. The structures were scaled by 0.998 for PBEsol and 0.992 for LDA, which brings the pure host to that functional's own volume. HSE06 took the coarser mesh, and its energies add r²SCAN's change from that to the finer one. There is no spin–orbit coupling, and no vibration or temperature. Neighbours are listed out to 1.88 Å, or to 1.22 times the nearest one's distance if that is more.", "known_errors": "The energy of slip hasn't been checked against measurements. Cells half as long again moved six curves' tops by 0.3% on average. A search on a wider grid, with about four times the points, found no lower unbroken path for any of 20 curves drawn at random. The effect of strain or of carriers hasn't been checked against measurements.", "geometry_r2SCAN": {"vector_in_the_printed_cells_ang": [1.259, 0.727, 0.0], "its_length_ang": 1.453, "gap_between_the_atomic_planes_ang": 0.514}, "straight_path": {"highest_energy_mJ_per_m2": {"r2SCAN": 5674, "HSE06": 6066, "PBEsol": 5433, "LDA": 5597}, "agreement": "The methods agree on the sign. They span 633, or 11% of their mean size.", "its_share_of_the_vector": 0.5, "steepest_slope_r2SCAN_GPa": 135.11, "curve_r2SCAN": {"share_of_the_vector": [0.1, 0.2, 0.3, 0.4, 0.5, 0.6, 0.7, 0.8, 0.9, 1.0], "energy_mJ_per_m2": [847, 2695, 4361, 5326, 5674, 5382, 4471, 2899, 1131, 305], "restoring_stress_GPa": [105.82, 133.51, 87.18, 44.82, 2.0, -40.52, -83.15, -128.5, -103.12, 0.0], "expansion_along_the_normal_ang": [0.01, 0.02, 0.05, 0.07, 0.08, 0.09, 0.08, 0.07, 0.06, 0.06], "shortest_distance_across_the_plane_ang": ["C–C 1.48", "C–C 1.45", "C–C 1.43", "C–C 1.42", "C–C 1.42", "C–C 1.42", "C–C 1.43", "C–C 1.45", "C–C 1.49", "C–C 1.54"]}, "at_the_highest_point_r2SCAN": {"on_the_coarser_mesh_mJ_per_m2": 5691, "nearest_inequivalent_atoms": [{"element": "C", "height_ang": -4.41, "neighbours_ang": "4 C at 1.542", "bader_charge_e": 0.0}, {"element": "C", "height_ang": -3.9, "neighbours_ang": "4 C at 1.541", "bader_charge_e": 0.0}, {"element": "C", "height_ang": -2.36, "neighbours_ang": "1 C at 1.539, 3 C at 1.544", "bader_charge_e": 0.01}, {"element": "C", "height_ang": -1.84, "neighbours_ang": "1 C at 1.509, 3 C at 1.544", "bader_charge_e": 0.01}, {"element": "C", "height_ang": -0.33, "neighbours_ang": "2 C at 1.419, 1 C at 1.509", "bader_charge_e": -0.02}], "cell_ang": [[2.517, 0.0, 0.0], [1.259, 2.18, 0.0], [-0.629, -0.363, 22.693]], "atoms_ang": ["C 1.259 0.727 0.263", "C 1.259 0.727 1.804", "C 2.517 1.453 2.318", "C 2.517 1.453 3.860", "C 0.000 0.000 4.374", "C 0.000 0.000 5.915", "C 1.259 0.727 6.429", "C 1.259 0.727 7.968", "C 2.517 1.453 8.488", "C 2.517 1.453 9.997", "C 0.629 0.363 10.652", "C 0.629 0.363 12.161", "C 1.888 1.090 12.681", "C 1.888 1.090 14.220", "C 3.146 1.817 14.735", "C 3.146 1.817 16.276", "C 0.629 0.363 16.790", "C 0.629 0.363 18.331", "C 1.888 1.090 18.845", "C 1.888 1.090 20.386", "C 3.146 1.817 20.900", "C 3.146 1.817 22.442"]}}, "energy_at_the_straight_path's_end_mJ_per_m2": {"r2SCAN": 305, "HSE06": 323, "PBEsol": 259, "LDA": 278}, "perfect_crystal_r2SCAN": {"space_group": "Fd-3m (227)", "unstrained_cell_to_which_the_indices_refer": {"a_ang": 3.56, "b_ang": 3.56, "c_ang": 3.56, "alpha": 90.0, "beta": 90.0, "gamma": 90.0}, "bulk_modulus_at_fixed_shape_and_sites_GPa": 452, "unstrained_gap_eV": 4.36, "atoms": [{"element": "C", "neighbours_ang": "4 C at 1.541", "bader_charge_e": 0.0}]}, "run_times": ["r²SCAN relaxation of the perfect crystal, in the DFT code (2 atoms): 6 s on 8 vCPUs (AMD EPYC).", "a search of paths of slip on the learned potential PET-MAD (12 atoms): 22 s on 16 vCPUs (AMD EPYC).", "r²SCAN single points of the perfect crystal, in the DFT code (22 atoms): 46 s on 8 vCPUs (AMD EPYC).", "r²SCAN relaxations and single points along a slip, in the DFT code, 2 runs (22 atoms): 225 to 663 s each on 16 vCPUs (AMD EPYC 9755, Intel Xeon 6975P-C).", "HSE06 single points on r²SCAN's structures, in the DFT code (22 atoms): 297 s on 16 vCPUs (Intel Xeon).", "PBEsol search for the perfect crystal's volume, in the DFT code (2 atoms): 3 s on 8 vCPUs (AMD EPYC).", "PBEsol single points on r²SCAN's structures, in the DFT code (22 atoms): 93 s on 16 vCPUs (AMD EPYC 9755).", "LDA search for the perfect crystal's volume, in the DFT code (2 atoms): 3 s on 8 vCPUs (AMD EPYC).", "LDA single points on r²SCAN's structures, in the DFT code (22 atoms): 84 s on 16 vCPUs (Intel Xeon 6975P-C)."]}